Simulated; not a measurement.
{"series": "Diffusion of Au along grain boundaries of Ir (fcc)", "what_changes": "the boundary", "about": "These values are gathered from the members' own records, and the series may have further members that aren't given here. A pair of members is compared in the methods that have both. The methods disagree on it if two put it in opposite orders, each by more than any stated margin, and it's otherwise too close to tell if one is within that margin. Signs are counted likewise. A percentage is null where the mean size is within the margin. Agreement between methods doesn't show that they're right.", "quantities": [{"quantity": "activation energy in the easiest direction, in eV", "methods_and_checks": ["r²SCAN forms and saddles in the DFT code, from a learned potential's search, with the other methods as single points on those structures, scaled to their own lattices. They're at 0 K, with one defect in a small periodic cell. Each activation energy counts from the lowest state in its own cell, so a boundary that binds the mover can have a higher one than the crystal and still carry more. H, B, C, N and O were made to travel only as interstitials. This sort missed its lab check, of activation energies in metals. Differences between guests in one metal were off by 0.41 eV, or 148% of their measured size. Differences between metals' self-diffusion were off by 0.50 eV, or 54% of their measured size. Most guests' measurements are of the triple product, which includes segregation, and were compared with the route's top over the guest in the perfect crystal. The median of three of our higher-energy boundaries stood for a polycrystal. Each was taken in its easiest direction, though a real polycrystal needs the harder ones too."], "members": [{"member": "Σ11 (113)[1-10] symmetric tilt boundary", "r²SCAN": 2.71, "PBEsol": 2.97, "RPBE": 2.55}, {"member": "Σ5 (210)[001] symmetric tilt boundary", "r²SCAN": 3.15, "PBEsol": 3.46, "RPBE": 2.92}, {"member": "Σ5 (310)[001] symmetric tilt boundary", "r²SCAN": 2.89, "PBEsol": 2.94, "RPBE": 2.68}], "agreement": {"margin": 0.05, "all methods": {"on_each_member's_sign": {"agree": 3, "disagree": 0}, "on_each_pair's_order": {"agree": 2, "disagree": 0, "too_close_to_tell": 1}}, "PBEsol against r²SCAN": {"on_each_member's_sign": {"agree": 3, "disagree": 0}, "on_each_pair's_order": {"agree": 2, "disagree": 0, "too_close_to_tell": 1}, "mean_difference": 0.207, "mean_absolute_difference_as_percent_of_the_mean_size": 7.1, "mean_absolute_difference_in_changes_between_members_as_percent_of_their_mean_size": 59.1}, "RPBE against r²SCAN": {"on_each_member's_sign": {"agree": 3, "disagree": 0}, "on_each_pair's_order": {"agree": 3, "disagree": 0}, "mean_difference": -0.2, "mean_absolute_difference_as_percent_of_the_mean_size": 6.9, "mean_absolute_difference_in_changes_between_members_as_percent_of_their_mean_size": 15.9}}}, {"quantity": "segregation energy of the lowest state, in eV (negative where it's bound)", "methods_and_checks": ["r²SCAN forms and saddles in the DFT code, from a learned potential's search, with the other methods as single points on those structures, scaled to their own lattices. They're at 0 K, with one defect in a small periodic cell. Each activation energy counts from the lowest state in its own cell, so a boundary that binds the mover can have a higher one than the crystal and still carry more. H, B, C, N and O were made to travel only as interstitials. This sort missed its lab check, of activation energies in metals. Differences between guests in one metal were off by 0.41 eV, or 148% of their measured size. Differences between metals' self-diffusion were off by 0.50 eV, or 54% of their measured size. Most guests' measurements are of the triple product, which includes segregation, and were compared with the route's top over the guest in the perfect crystal. The median of three of our higher-energy boundaries stood for a polycrystal. Each was taken in its easiest direction, though a real polycrystal needs the harder ones too."], "members": [{"member": "Σ11 (113)[1-10] symmetric tilt boundary", "r²SCAN": -0.43, "PBEsol": -0.43, "RPBE": -0.42}, {"member": "Σ5 (210)[001] symmetric tilt boundary", "r²SCAN": -1.06, "PBEsol": -1.02, "RPBE": -1.02}, {"member": "Σ5 (310)[001] symmetric tilt boundary", "r²SCAN": -1.04, "PBEsol": -1.0, "RPBE": -0.98}], "agreement": {"margin": 0.05, "all methods": {"on_each_member's_sign": {"agree": 3, "disagree": 0}, "on_each_pair's_order": {"agree": 2, "disagree": 0, "too_close_to_tell": 1}}, "PBEsol against r²SCAN": {"on_each_member's_sign": {"agree": 3, "disagree": 0}, "on_each_pair's_order": {"agree": 2, "disagree": 0, "too_close_to_tell": 1}, "mean_difference": 0.0267, "mean_absolute_difference_as_percent_of_the_mean_size": 3.2, "mean_absolute_difference_in_changes_between_members_as_percent_of_their_mean_size": 6.3}, "RPBE against r²SCAN": {"on_each_member's_sign": {"agree": 3, "disagree": 0}, "on_each_pair's_order": {"agree": 2, "disagree": 0, "too_close_to_tell": 1}, "mean_difference": 0.0367, "mean_absolute_difference_as_percent_of_the_mean_size": 4.3, "mean_absolute_difference_in_changes_between_members_as_percent_of_their_mean_size": 7.9}}}, {"quantity": "activation energy in the easiest direction less the perfect crystal's, in eV", "methods_and_checks": ["r²SCAN forms and saddles in the DFT code, from a learned potential's search, with the other methods as single points on those structures, scaled to their own lattices. They're at 0 K, with one defect in a small periodic cell. Each activation energy counts from the lowest state in its own cell, so a boundary that binds the mover can have a higher one than the crystal and still carry more. H, B, C, N and O were made to travel only as interstitials. This sort missed its lab check, of activation energies in metals. Differences between guests in one metal were off by 0.41 eV, or 148% of their measured size. Differences between metals' self-diffusion were off by 0.50 eV, or 54% of their measured size. Most guests' measurements are of the triple product, which includes segregation, and were compared with the route's top over the guest in the perfect crystal. The median of three of our higher-energy boundaries stood for a polycrystal. Each was taken in its easiest direction, though a real polycrystal needs the harder ones too."], "members": [{"member": "Σ11 (113)[1-10] symmetric tilt boundary", "r²SCAN": -1.25, "PBEsol": -1.37, "RPBE": -1.17}, {"member": "Σ5 (210)[001] symmetric tilt boundary", "r²SCAN": -0.81, "PBEsol": -0.88, "RPBE": -0.81}, {"member": "Σ5 (310)[001] symmetric tilt boundary", "r²SCAN": -1.07, "PBEsol": -1.4, "RPBE": -1.04}], "agreement": {"margin": 0.05, "all methods": {"on_each_member's_sign": {"agree": 3, "disagree": 0}, "on_each_pair's_order": {"agree": 2, "disagree": 0, "too_close_to_tell": 1}}, "PBEsol against r²SCAN": {"on_each_member's_sign": {"agree": 3, "disagree": 0}, "on_each_pair's_order": {"agree": 2, "disagree": 0, "too_close_to_tell": 1}, "mean_difference": -0.173, "mean_absolute_difference_as_percent_of_the_mean_size": 16.6, "mean_absolute_difference_in_changes_between_members_as_percent_of_their_mean_size": 59.1}, "RPBE against r²SCAN": {"on_each_member's_sign": {"agree": 3, "disagree": 0}, "on_each_pair's_order": {"agree": 3, "disagree": 0}, "mean_difference": 0.0367, "mean_absolute_difference_as_percent_of_the_mean_size": 3.5, "mean_absolute_difference_in_changes_between_members_as_percent_of_their_mean_size": 18.2}}}, {"quantity": "activation energy of that mover's dilute flux in the easiest direction less the perfect crystal's, in eV (with the segregation energy counted)", "methods_and_checks": ["r²SCAN forms and saddles in the DFT code, from a learned potential's search, with the other methods as single points on those structures, scaled to their own lattices. They're at 0 K, with one defect in a small periodic cell. Each activation energy counts from the lowest state in its own cell, so a boundary that binds the mover can have a higher one than the crystal and still carry more. H, B, C, N and O were made to travel only as interstitials. This sort missed its lab check, of activation energies in metals. Differences between guests in one metal were off by 0.41 eV, or 148% of their measured size. Differences between metals' self-diffusion were off by 0.50 eV, or 54% of their measured size. Most guests' measurements are of the triple product, which includes segregation, and were compared with the route's top over the guest in the perfect crystal. The median of three of our higher-energy boundaries stood for a polycrystal. Each was taken in its easiest direction, though a real polycrystal needs the harder ones too."], "members": [{"member": "Σ11 (113)[1-10] symmetric tilt boundary", "r²SCAN": -1.68, "PBEsol": -1.8, "RPBE": -1.59}, {"member": "Σ5 (210)[001] symmetric tilt boundary", "r²SCAN": -1.87, "PBEsol": -1.9, "RPBE": -1.83}, {"member": "Σ5 (310)[001] symmetric tilt boundary", "r²SCAN": -2.11, "PBEsol": -2.4, "RPBE": -2.02}], "agreement": {"margin": 0.05, "all methods": {"on_each_member's_sign": {"agree": 3, "disagree": 0}, "on_each_pair's_order": {"agree": 3, "disagree": 0}}, "PBEsol against r²SCAN": {"on_each_member's_sign": {"agree": 3, "disagree": 0}, "on_each_pair's_order": {"agree": 3, "disagree": 0}, "mean_difference": -0.147, "mean_absolute_difference_as_percent_of_the_mean_size": 7.8, "mean_absolute_difference_in_changes_between_members_as_percent_of_their_mean_size": 60.5}, "RPBE against r²SCAN": {"on_each_member's_sign": {"agree": 3, "disagree": 0}, "on_each_pair's_order": {"agree": 3, "disagree": 0}, "mean_difference": 0.0733, "mean_absolute_difference_as_percent_of_the_mean_size": 3.9, "mean_absolute_difference_in_changes_between_members_as_percent_of_their_mean_size": 11.6}}}]}